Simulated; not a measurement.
{"formula": "LaZn3As3", "space_group": "Ama2", "property": "effective masses", "method": {"name": "r²SCAN without spin–orbit coupling or phonons, as the bare bands' conductivity masses, averaged over each edge's carriers at 300 K", "program": "The DFT code and BoltzTraP2 26.3.1", "known_error": "In our tests against HSE06 with spin–orbit coupling, r²SCAN's mean masses were 8% off for the electrons of 12 semiconductors and 13% off for the holes of nine, which were mostly too light."}, "notes": ["A carrier's mass is the harmonic mean over directions.", "The distance to the next band is the least at one k-point, among the states within 0.1 eV of the edge.", "Coordinates of k are in the reciprocal axes of the conventional cell."], "caution": "The crystal's structure or ground state is in some doubt; see the notes after the results.", "values": {"electron_mass_mₑ": 0.52, "electron_masses_by_direction_mₑ": {"along b": 0.37, "along c": 0.57, "along a": 0.75}, "electron_density_of_states_mass_mₑ": 1.0, "effective_density_of_conduction_states_at_300_K_per_cm3": 2.6e+19, "conduction_bottom_at": "zone-boundary point k = (0, 0.5, 0.5)", "distance_to_the_next_conduction_band_eV": 0.04, "hole_mass_mₑ": 0.44, "hole_masses_by_direction_mₑ": {"along b": 0.23, "along c": 0.54, "along a": 1.9}, "hole_density_of_states_mass_mₑ": 0.58, "effective_density_of_valence_states_at_300_K_per_cm3": 1.1e+19, "valence_top_at": "Γ", "distance_to_the_next_valence_band_eV": 0.0}, "structure": {"cell": {"a": 20.613, "b": 7.264, "c": 4.179}, "sites": [["La", "4a", 0, 0, 0], ["Zn", "4b", 0.25, 0.1959, 0.4118], ["Zn", "8c", 0.1315, 0.3316, 0.0067], ["As", "4b", 0.25, 0.365, 0.9059], ["As", "8c", 0.0897, 0.1659, 0.5033]], "relaxed_in": "r²SCAN", "starting_structure": "a guess, made by putting other elements into another crystal's structure, and relaxing or resizing it with learned potentials"}, "ground_state": {"method": "r²SCAN", "program": "dft", "energy_above_hull_meV_per_atom": 9, "magnetic_order": "none"}, "notes_on_the_results": {"notes": ["The remaining notes are on the crystal's structure and ground state.", "The crystal lies 9 meV per atom above another structure of this formula, one built by analogy with a form of PuZn₃As₃, in space group R-3.", "In r²SCAN, a gap as narrow as this crystal's is often half the real one, or less."]}, "run_times": {"this_property": ["r²SCAN single point with band energies, 6 runs (14 atoms, 96 k-points): from 9 s (bands at 49 k-points) to 34 s (bands at 320 k-points) on 16 vCPUs (AMD EPYC), summing to 2.1 min.", "BoltzTraP2, band interpolation and Boltzmann transport (14 atoms, 7 bands, 550 irreducible k-points): 20 s on 4 vCPUs (Intel Xeon).", "Together these used 36 vCPU-minutes."]}}